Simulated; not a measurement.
{"material": "P4/nmm NdOBr(001) on R-3m CuAlO₂(01-12)", "family": "junctions of semiconductors and insulators", "design": {"substrate": "CuAlO2", "film": "NdOBr", "fit": 1}, "method": "One abrupt interface between two stoichiometric slabs in vacuum, at 0 K, with the film strained to the substrate. Indices are on the axes of each space group's standard setting. Each crystal was relaxed beforehand in r²SCAN+rVV10 in VASP. The learned potential PET-MAD ranked its faces and endings, and with D3 chose the arrangement, and but for magnetic metals and some other magnets set the film's thinning and inner displacements and each slab's far face, which DFT holds as they are. r²SCAN+rVV10 in our DFT code (PAW, 480 eV, dipole correction) relaxed up to 6 Å on each side of the interface, and the same atoms of each slab alone, for up to three pairs of endings. The values are those of the pair with the highest work of separation less the cost of its two cuts, which is the potential's less what the bare slabs gain in DFT. Band edges are those of the unstrained bulk crystals in HSE06, plus any spin–orbit shift from r²SCAN in VASP, lined up by the atoms' potentials in each slab's middle, and followed to the interface along any field there.", "check_against_measurements": {"summary": "The valence offsets were compared with published measurements on 103 pairs, whatever face was measured, and the conduction offsets on 40, many of them derived from measured gaps. They were 0.91 and 0.93 eV off (root mean square). Half of the valence offsets were within 0.38 eV, but 19 missed by over 1 eV, and the worst by 3.9 eV. Sorted afterwards, those with a face that is said to be made neutral by a partly filled plane, or with a warning of a field, did no better than predicting no change, and those with a gap of over 6 eV were about 1.2 eV off. The work and the dipole are unchecked. About a fifth of the library was added after this comparison: most of its magnets, ordered alloys and semimetals, every crystal of over 24 atoms, and those with Pr, Nd or a noble gas.", "properties": {"valence offset": {"bar": "missed, with a mean error in a change of 0.92 eV, against a bar of 0.35 and 1.76 for predicting no change", "least_change_taken_as_resolved": "0.95 eV"}, "conduction offset": {"bar": "missed, with a mean error in a change of 0.70 eV, against a bar of 0.35 and 1.42 for predicting no change", "least_change_taken_as_resolved": "0.95 eV"}}}, "known_limit": "Our DFT code often warns that a k-mesh, which is shifted off Γ, lacks the crystal's symmetry. For 107 bulk crystals with that warning, the HSE06 gaps were within 0.1 eV of VASP's. Its effect on the slabs is untested.", "warnings": ["The 4f electrons of Nd are held in the core, as for a trivalent atom, by pslibrary's PAW files with an added f projector that was set by agreement with VASP.", "In real NdOBr, 4f levels can lie inside this gap, which may then be narrower by half an eV or more, and neither code has them.", "Nothing tests how far the two crystals would react in time, or whether this interface could be grown. Other faces, endings or oxygen contents can give very different values."], "substrate": {"formula": "CuAlO2", "space_group": "R-3m", "lattice_lengths_A": [2.834, 2.834, 16.945], "face": "(01-12)", "cells_in_the_ending": 1, "outer_planes_before_relaxing": "O, CuAl at 0.5 Å, O at 1.0 Å, O at 2.4 Å", "on_the_relaxed_bare_face": "each element's outermost atom lies at a depth of 0.0 Å for O, 0.5 Å for Cu and 0.6 Å for Al", "hse06_gap_eV": 3.5, "r2scan_rvv10_gap_without_spin_orbit_coupling_eV": 2.24, "spin_orbit_coupling_included": true, "bare_ionisation_energy_eV": 5.93, "bare_electron_affinity_eV": 2.43}, "film": {"formula": "NdOBr", "space_group": "P4/nmm", "lattice_lengths_A": [4.047, 4.047, 7.501], "face": "(001)", "cells_in_the_ending": 1, "outer_planes_before_relaxing": "Br, Nd at 1.5 Å, O₂ at 2.7 Å", "on_the_relaxed_bare_face": "each element's outermost atom lies at a depth of 0.0 Å for Br, 1.6 Å for Nd and 2.8 Å for O", "note": "The lattice lengths are the unstrained crystal's, and the bare levels the strained film's.", "hse06_gap_eV": 5.5, "r2scan_rvv10_gap_without_spin_orbit_coupling_eV": 4.92, "spin_orbit_coupling_included": true, "bare_ionisation_energy_eV": 7.75, "bare_electron_affinity_eV": 2.26}, "fit": "2 cells of NdOBr(001) on 2 of CuAlO₂(01-12), with [1-10] along [2-1-10], in 33.3 Å² and 100 atoms; the film is strained by +2.8% and −0.9% in the plane and −1.2% along its normal", "values": {"valence_offset_eV": -2.33, "conduction_offset_eV": -0.34, "work_of_separation_J_per_m2": 0.33, "shortest_distance_across_A": 3.05, "interface_dipole_eV": -0.51, "alignment": "staggered (type II), with the lower conduction edge in NdOBr and the higher valence edge in CuAlO₂"}, "standard_errors": {}, "definitions": {"valence_offset_eV": "The film's valence edge less the substrate's.", "conduction_offset_eV": "The film's conduction edge less the substrate's.", "work_of_separation_J_per_m2": "The energy to part the interface into two relaxed slabs, with the film still strained.", "shortest_distance_across_A": "The shortest distance between an atom of the substrate and one of the film.", "interface_dipole_eV": "How far joining raises the film's levels against the substrate's, from where a common vacuum level puts them."}, "search": ["the learned potential PET-MAD, with D3's dispersion, relaxed 32 placings, and has a work of separation of 0.40 J/m² for this one", "CuAlO₂ ends, before relaxing and in one cell of its face, in O, CuAl at 0.5 Å, O at 1.0 Å, O at 2.4 Å", "NdOBr ends, before relaxing and in one cell of its face, in Br, Nd at 1.5 Å, O₂ at 2.7 Å", "the potential has no spin, and was given La in place of Nd"], "other_endings": [], "bonding": "shortest distance across 3.05 Å (Br–Al, the film's atom first); contacts within 1.17 times their covalent radii and 0.7 Å of both atoms' shortest: none", "structure": {"cell_A": [[5.669, 0.0, 0.0], [0.0, 5.881, 0.0], [0.0, 0.0, 53.76]], "symbols": "O Cu Al O O Cu Al O O Cu Al O O Cu Al O O Cu Al O O Cu Al O O Cu Al O O Cu Al O O Cu Al O O Cu Al O O Cu Al O O Cu Al O O Cu Al O O Cu Al O O Cu Al O O Cu Al O Br Nd O O Nd Br Br Nd O O Nd Br Br Nd O O Nd Br Br Nd O O Nd Br Br Nd O O Nd Br Br Nd O O Nd Br", "substrate_atoms": 64, "positions_from_the_learned_potential_A": [[1.42, 2.82, 6.65], [1.42, 1.03, 7.13], [5.67, 3.79, 7.21], [1.42, 5.09, 7.56], [5.67, 3.54, 9.04], [0.0, 1.75, 9.51], [1.42, 4.71, 9.48], [5.67, 5.85, 9.99], [1.42, 4.25, 11.34], [1.42, 2.47, 11.85], [0.0, 5.41, 11.85], [1.42, 0.68, 12.37], [0.0, 4.94, 13.69], [0.0, 3.15, 14.21], [1.42, 0.21, 14.21], [0.0, 1.36, 14.73], [1.42, 5.62, 16.05], [1.42, 3.83, 16.57], [0.0, 0.89, 16.57], [1.42, 2.04, 17.08], [0.0, 0.42, 18.41], [0.0, 4.51, 18.92], [1.42, 1.57, 18.92], [5.67, 2.73, 19.43], [1.42, 1.13, 20.78], [1.42, 5.24, 21.26], [5.67, 2.27, 21.29], [1.42, 3.44, 21.71], [0.01, 1.89, 23.2], [0.01, 0.07, 23.63], [1.42, 3.19, 23.53], [0.01, 4.17, 24.11], [4.25, 2.82, 6.65], [4.25, 1.03, 7.13], [2.83, 3.79, 7.21], [4.25, 5.09, 7.56], [2.83, 3.54, 9.04], [2.84, 1.75, 9.51], [4.25, 4.71, 9.48], [2.83, 5.85, 9.99], [4.25, 4.25, 11.34], [4.25, 2.47, 11.85], [2.83, 5.41, 11.85], [4.25, 0.68, 12.37], [2.83, 4.94, 13.69], [2.83, 3.15, 14.21], [4.25, 0.21, 14.21], [2.83, 1.36, 14.73], [4.25, 5.62, 16.05], [4.25, 3.83, 16.57], [2.83, 0.89, 16.57], [4.25, 2.04, 17.08], [2.83, 0.42, 18.41], [2.83, 4.51, 18.92], [4.25, 1.57, 18.92], [2.84, 2.73, 19.43], [4.25, 1.12, 20.78], [4.25, 5.23, 21.29], [2.84, 2.27, 21.29], [4.25, 3.44, 21.75], [2.83, 1.89, 23.2], [2.82, 0.07, 23.63], [4.25, 3.16, 23.61], [2.83, 4.17, 24.11], [4.25, 5.6, 47.11], [1.41, 5.61, 45.5], [5.67, 1.2, 44.27], [5.67, 4.13, 44.28], [4.25, 5.61, 43.05], [1.41, 5.6, 41.53], [4.25, 5.6, 39.45], [1.41, 5.61, 37.95], [5.66, 1.19, 36.79], [5.66, 4.13, 36.79], [4.25, 5.6, 35.62], [1.41, 5.6, 34.12], [4.25, 5.6, 32.05], [1.41, 5.61, 30.54], [5.66, 1.2, 29.32], [5.66, 4.13, 29.3], [4.25, 5.61, 28.1], [1.41, 5.72, 26.56], [1.41, 2.66, 47.11], [4.25, 2.67, 45.5], [2.83, 4.14, 44.27], [2.83, 1.19, 44.28], [1.41, 2.67, 43.05], [4.25, 2.66, 41.53], [1.41, 2.66, 39.45], [4.25, 2.67, 37.95], [2.83, 4.13, 36.79], [2.83, 1.19, 36.79], [1.41, 2.66, 35.62], [4.25, 2.66, 34.12], [1.41, 2.66, 32.05], [4.25, 2.67, 30.56], [2.84, 4.13, 29.3], [2.84, 1.2, 29.32], [1.41, 2.66, 28.11], [4.25, 2.52, 26.45]], "relaxed_positions_A": [[1.42, 2.82, 6.65], [1.42, 1.03, 7.13], [5.67, 3.79, 7.21], [1.42, 5.09, 7.56], [5.67, 3.54, 9.04], [0.0, 1.75, 9.51], [1.42, 4.71, 9.48], [5.67, 5.85, 9.99], [1.42, 4.25, 11.34], [1.42, 2.47, 11.85], [0.0, 5.41, 11.85], [1.42, 0.68, 12.37], [0.0, 4.94, 13.69], [0.0, 3.15, 14.21], [1.42, 0.21, 14.21], [0.0, 1.36, 14.73], [1.42, 5.62, 16.05], [1.42, 3.83, 16.57], [0.0, 0.89, 16.57], [1.42, 2.04, 17.08], [0.0, 0.42, 18.41], [0.0, 4.51, 18.92], [1.42, 1.57, 18.92], [5.67, 2.72, 19.43], [1.42, 1.12, 20.78], [1.42, 5.22, 21.24], [5.67, 2.26, 21.29], [1.42, 3.43, 21.72], [0.01, 1.88, 23.21], [0.0, 0.05, 23.61], [1.42, 3.18, 23.53], [0.0, 4.15, 24.11], [4.25, 2.82, 6.65], [4.25, 1.03, 7.13], [2.83, 3.79, 7.21], [4.25, 5.09, 7.56], [2.83, 3.54, 9.04], [2.84, 1.75, 9.51], [4.25, 4.71, 9.48], [2.83, 5.85, 9.99], [4.25, 4.25, 11.34], [4.25, 2.47, 11.85], [2.83, 5.41, 11.85], [4.25, 0.68, 12.37], [2.83, 4.94, 13.69], [2.83, 3.15, 14.21], [4.25, 0.21, 14.21], [2.83, 1.36, 14.73], [4.25, 5.62, 16.05], [4.25, 3.83, 16.57], [2.83, 0.89, 16.57], [4.25, 2.04, 17.08], [2.83, 0.42, 18.41], [2.83, 4.51, 18.92], [4.25, 1.57, 18.92], [2.84, 2.72, 19.43], [4.25, 1.12, 20.78], [4.25, 5.22, 21.26], [2.84, 2.26, 21.29], [4.25, 3.43, 21.74], [2.83, 1.88, 23.21], [2.83, 0.05, 23.61], [4.25, 3.15, 23.58], [2.83, 4.15, 24.11], [4.25, 5.6, 47.07], [1.42, 5.61, 45.45], [5.67, 1.2, 44.23], [5.67, 4.13, 44.23], [4.25, 5.61, 43.0], [1.41, 5.6, 41.48], [4.25, 5.6, 39.41], [1.41, 5.61, 37.9], [5.66, 1.19, 36.74], [5.67, 4.13, 36.74], [4.25, 5.6, 35.58], [1.41, 5.6, 34.08], [4.25, 5.6, 32.0], [1.41, 5.6, 30.5], [5.66, 1.2, 29.36], [5.66, 4.13, 29.33], [4.25, 5.61, 28.18], [1.41, 5.71, 26.65], [1.42, 2.66, 47.07], [4.25, 2.67, 45.45], [2.83, 4.14, 44.23], [2.84, 1.19, 44.23], [1.42, 2.67, 43.0], [4.25, 2.66, 41.48], [1.41, 2.66, 39.41], [4.25, 2.67, 37.9], [2.83, 4.13, 36.74], [2.83, 1.19, 36.74], [1.41, 2.66, 35.58], [4.25, 2.66, 34.08], [1.41, 2.66, 32.0], [4.25, 2.67, 30.52], [2.84, 4.13, 29.33], [2.84, 1.2, 29.36], [1.41, 2.65, 28.2], [4.25, 2.54, 26.57]], "largest_force_eV_per_A": 0.077}, "run_times": ["structure search with the learned potential PET-MAD and D3 (100 atoms): 274 s on 16 vCPUs (AMD EPYC).", "r²SCAN+rVV10 potentials and edges of a bulk crystal in our DFT code, 2 runs (4 to 6 atoms): 5 to 9 s each on 16 vCPUs (AMD EPYC).", "HSE06 band edges of a bulk crystal in our DFT code (4 atoms): 6 s on 16 vCPUs (AMD EPYC).", "HSE06 band edges of a bulk crystal in our DFT code (6 atoms): 27 s on 16 vCPUs (AMD EPYC).", "r²SCAN+rVV10 relaxation of a slab in our DFT code, 3 runs (36 to 100 atoms): 47 to 329 s each on 16 vCPUs (AMD EPYC).", "r²SCAN+rVV10 single point of a slab in our DFT code, 3 runs (36 to 100 atoms): 21 to 123 s each on 16 vCPUs (AMD EPYC, Intel Xeon)."]}